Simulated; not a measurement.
{"series": "Diffusion of Cu in place of Si, with one Si vacancy, along grain boundaries of NiSi (MnP type)", "what_changes": "the boundary", "about": "These values are gathered from the members' own records, and the series may have further members that aren't given here. A pair of members is compared in the methods that have both. The methods disagree on it if two put it in opposite orders, each by more than any stated margin, and it's otherwise too close to tell if one is within that margin. Signs are counted likewise. A percentage is null where the mean size is within the margin. Agreement between methods doesn't show that they're right.", "quantities": [{"quantity": "migration barrier in the easiest direction, in eV", "methods_and_checks": ["r²SCAN forms and saddles in the DFT code, from a learned potential's search, with the other methods as single points on those structures, scaled to their own lattices. They're at 0 K, with one defect in a small periodic cell. Each migration barrier counts from the lowest state in its own cell, so a boundary that binds the mover can have a higher one than the crystal and still carry more. A migration barrier leaves out the cost of forming the defect. Antisites weren't sought beside a guest, while one of the host's own defects stands for any small group that was found with that atom less or more. Too few measurements could be compared to pass or fail our migration barriers in conducting compounds. The mean error of r²SCAN was 1.56 eV for 3 loosely measured activation energies of guests in films of TiN (205% of their size, with all of ours too high). Such measurements disagree widely, and a film may have open gaps between its grains."], "members": [{"member": "(011) twin boundary", "note": "For Cu in place of Si, with one Si vacancy, at the boundary: its route along [100] passes a form with an atom on another element's site, and such routes weren't sought systematically.", "r²SCAN": 1.36, "PBEsol": 1.39, "RPBE": 1.27}, {"member": "(101) twin boundary", "r²SCAN": 1.27, "PBEsol": 1.32, "RPBE": 1.17}, {"member": "(110) twin boundary", "note": "For Cu in place of Si, with one Si vacancy, at the boundary: its route along [001] passes a form with an atom on another element's site, and such routes weren't sought systematically.", "r²SCAN": 1.68, "PBEsol": 1.52, "RPBE": 1.52}], "agreement": {"margin": 0.05, "all methods": {"on_each_member's_sign": {"agree": 3, "disagree": 0}, "on_each_pair's_order": {"agree": 3, "disagree": 0}}, "PBEsol against r²SCAN": {"on_each_member's_sign": {"agree": 3, "disagree": 0}, "on_each_pair's_order": {"agree": 3, "disagree": 0}, "mean_difference": -0.0267, "mean_absolute_difference_as_percent_of_the_mean_size": 5.6, "mean_absolute_difference_in_changes_between_members_as_percent_of_their_mean_size": 51.2}, "RPBE against r²SCAN": {"on_each_member's_sign": {"agree": 3, "disagree": 0}, "on_each_pair's_order": {"agree": 3, "disagree": 0}, "mean_difference": -0.117, "mean_absolute_difference_as_percent_of_the_mean_size": 8.1, "mean_absolute_difference_in_changes_between_members_as_percent_of_their_mean_size": 17.1}}}, {"quantity": "segregation energy of the lowest state, in eV (negative where it's bound)", "methods_and_checks": ["r²SCAN forms and saddles in the DFT code, from a learned potential's search, with the other methods as single points on those structures, scaled to their own lattices. They're at 0 K, with one defect in a small periodic cell. Each migration barrier counts from the lowest state in its own cell, so a boundary that binds the mover can have a higher one than the crystal and still carry more. A migration barrier leaves out the cost of forming the defect. Antisites weren't sought beside a guest, while one of the host's own defects stands for any small group that was found with that atom less or more. Too few measurements could be compared to pass or fail our migration barriers in conducting compounds. The mean error of r²SCAN was 1.56 eV for 3 loosely measured activation energies of guests in films of TiN (205% of their size, with all of ours too high). Such measurements disagree widely, and a film may have open gaps between its grains. "], "members": [{"member": "(011) twin boundary", "note": "For Cu in place of Si, with one Si vacancy, at the boundary: its route along [100] passes a form with an atom on another element's site, and such routes weren't sought systematically. ", "r²SCAN": -0.32, "PBEsol": -0.34, "RPBE": -0.29}, {"member": "(101) twin boundary", "r²SCAN": -0.01, "PBEsol": 0.03, "RPBE": -0.02}, {"member": "(110) twin boundary", "note": "For Cu in place of Si, with one Si vacancy, at the boundary: its route along [001] passes a form with an atom on another element's site, and such routes weren't sought systematically.", "r²SCAN": -1.34, "PBEsol": -1.41, "RPBE": -1.2}], "agreement": {"margin": 0.05, "all methods": {"on_each_member's_sign": {"agree": 2, "disagree": 0, "too_close_to_tell": 1}, "on_each_pair's_order": {"agree": 3, "disagree": 0}}, "PBEsol against r²SCAN": {"on_each_member's_sign": {"agree": 2, "disagree": 0, "too_close_to_tell": 1}, "on_each_pair's_order": {"agree": 3, "disagree": 0}, "mean_difference": -0.0167, "mean_absolute_difference_as_percent_of_the_mean_size": 7.8, "mean_absolute_difference_in_changes_between_members_as_percent_of_their_mean_size": 8.3}, "RPBE against r²SCAN": {"on_each_member's_sign": {"agree": 2, "disagree": 0, "too_close_to_tell": 1}, "on_each_pair's_order": {"agree": 3, "disagree": 0}, "mean_difference": 0.0533, "mean_absolute_difference_as_percent_of_the_mean_size": 10.8, "mean_absolute_difference_in_changes_between_members_as_percent_of_their_mean_size": 11.3}}}, {"quantity": "migration barrier in the easiest direction less the perfect crystal's, in eV", "methods_and_checks": ["r²SCAN forms and saddles in the DFT code, from a learned potential's search, with the other methods as single points on those structures, scaled to their own lattices. They're at 0 K, with one defect in a small periodic cell. Each migration barrier counts from the lowest state in its own cell, so a boundary that binds the mover can have a higher one than the crystal and still carry more. A migration barrier leaves out the cost of forming the defect. Antisites weren't sought beside a guest, while one of the host's own defects stands for any small group that was found with that atom less or more. Too few measurements could be compared to pass or fail our migration barriers in conducting compounds. The mean error of r²SCAN was 1.56 eV for 3 loosely measured activation energies of guests in films of TiN (205% of their size, with all of ours too high). Such measurements disagree widely, and a film may have open gaps between its grains."], "members": [{"member": "(011) twin boundary", "note": "For Cu in place of Si, with one Si vacancy, at the boundary: its route along [100] passes a form with an atom on another element's site, and such routes weren't sought systematically. ", "r²SCAN": 0.24, "PBEsol": 0.25, "RPBE": 0.23}, {"member": "(101) twin boundary", "r²SCAN": 0.16, "PBEsol": 0.17, "RPBE": 0.13}, {"member": "(110) twin boundary", "note": "For Cu in place of Si, with one Si vacancy, at the boundary: its route along [001] passes a form with an atom on another element's site, and such routes weren't sought systematically.", "r²SCAN": 0.57, "PBEsol": 0.38, "RPBE": 0.49}], "agreement": {"margin": 0.05, "all methods": {"on_each_member's_sign": {"agree": 3, "disagree": 0}, "on_each_pair's_order": {"agree": 3, "disagree": 0}}, "PBEsol against r²SCAN": {"on_each_member's_sign": {"agree": 3, "disagree": 0}, "on_each_pair's_order": {"agree": 3, "disagree": 0}, "mean_difference": -0.0567, "mean_absolute_difference_as_percent_of_the_mean_size": 21.6, "mean_absolute_difference_in_changes_between_members_as_percent_of_their_mean_size": 48.8}, "RPBE against r²SCAN": {"on_each_member's_sign": {"agree": 3, "disagree": 0}, "on_each_pair's_order": {"agree": 3, "disagree": 0}, "mean_difference": -0.04, "mean_absolute_difference_as_percent_of_the_mean_size": 12.4, "mean_absolute_difference_in_changes_between_members_as_percent_of_their_mean_size": 17.1}}}, {"quantity": "activation energy of that mover's dilute flux in the easiest direction less the perfect crystal's, in eV (with the segregation energy counted)", "methods_and_checks": ["r²SCAN forms and saddles in the DFT code, from a learned potential's search, with the other methods as single points on those structures, scaled to their own lattices. They're at 0 K, with one defect in a small periodic cell. Each migration barrier counts from the lowest state in its own cell, so a boundary that binds the mover can have a higher one than the crystal and still carry more. A migration barrier leaves out the cost of forming the defect. Antisites weren't sought beside a guest, while one of the host's own defects stands for any small group that was found with that atom less or more. Too few measurements could be compared to pass or fail our migration barriers in conducting compounds. The mean error of r²SCAN was 1.56 eV for 3 loosely measured activation energies of guests in films of TiN (205% of their size, with all of ours too high). Such measurements disagree widely, and a film may have open gaps between its grains. "], "members": [{"member": "(011) twin boundary", "note": "For Cu in place of Si, with one Si vacancy, at the boundary: its route along [100] passes a form with an atom on another element's site, and such routes weren't sought systematically. ", "r²SCAN": -0.07, "PBEsol": -0.09, "RPBE": -0.06}, {"member": "(101) twin boundary", "r²SCAN": 0.15, "PBEsol": 0.2, "RPBE": 0.12}, {"member": "(110) twin boundary", "note": "For Cu in place of Si, with one Si vacancy, at the boundary: its route along [001] passes a form with an atom on another element's site, and such routes weren't sought systematically.", "r²SCAN": -0.77, "PBEsol": -1.04, "RPBE": -0.72}], "agreement": {"margin": 0.05, "all methods": {"on_each_member's_sign": {"agree": 3, "disagree": 0}, "on_each_pair's_order": {"agree": 3, "disagree": 0}}, "PBEsol against r²SCAN": {"on_each_member's_sign": {"agree": 3, "disagree": 0}, "on_each_pair's_order": {"agree": 3, "disagree": 0}, "mean_difference": -0.08, "mean_absolute_difference_as_percent_of_the_mean_size": 34.3, "mean_absolute_difference_in_changes_between_members_as_percent_of_their_mean_size": 34.8}, "RPBE against r²SCAN": {"on_each_member's_sign": {"agree": 3, "disagree": 0}, "on_each_pair's_order": {"agree": 3, "disagree": 0}, "mean_difference": 0.01, "mean_absolute_difference_as_percent_of_the_mean_size": 9.1, "mean_absolute_difference_in_changes_between_members_as_percent_of_their_mean_size": 8.7}}}]}